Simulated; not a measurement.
{"series": "Wet etching by NH₂O⁻, with 3 further water molecules: Si–SiH₃, with OH or F on the centre", "what_changes": "the number of F groups on the centre", "about": "These values are gathered from the members' own records, and the series may have further members that aren't given here. A pair of members is compared in the methods that have both. The methods disagree on it if two put it in opposite orders, each by more than any stated margin, and it's otherwise too close to tell if one is within that margin. Signs are counted likewise. A percentage is null where the mean size is within the margin. Agreement between methods doesn't show that they're right.", "quantities": [{"quantity": "the free-energy barrier at 25 °C, in kJ/mol, as the largest rise from the separate reactants, their complex or an intermediate", "methods_and_checks": ["Each cluster is a free molecule, whose name gives the bond that breaks after a dash, or as atoms 1 and 2 of its SMILES, and one step's rate isn't a film's etch rate. The functionals' values are def2-TZVPD single points by PySCF 2.15.1, in SMD water unless another continuum is named, on B3LYP-D4's structures, which a learned potential proposed, and with B3LYP-D4's vibrations. Any CCSD(T) is Psi4 1.11's DLPNO, with MP2's correction to the basis limit and ωB97M-V's solvation. The separate reactants are the cluster alone, and the etchant with its waters, each at 1 mol/L but for water, which is pure. Every method's barrier is along the path whose top is the lowest found by ωB97M-V, though it may start from a minimum beside that path, and every method's highest free energy is on that same path, which needn't be the lowest by the other methods. These calculations missed their check against measurements. ωB97M-V's barriers are 13 kJ/mol (17%) off on average for molecules in water, and order 49 of 53 clearly different pairs rightly, but its differences are about as far off as the measured ones are large. Against films' etch rates it's 27 kJ/mol (30%) off for Si, Ge and their compounds, and 44 (54%) too low for metals' oxides. It orders only 24 of 35 clear pairs of films rightly, and wrongly makes nitride faster than silica in dilute HF, and Ge slower than Si in H₂O₂."], "members": [{"member": "Si(OH)₃–SiH₃", "note": "Associative. Its record lists a doubt.", "ωB97M-V": 39.3, "PBE0-D3(BJ)": 54.2, "r²SCAN-D4": 54.7, "LC-ωPBE-D3(BJ)": 56.7, "CCSD(T)": 47.2, "ωB97M-V in C-PCM": 42.5}, {"member": "SiF₃–SiH₃", "note": "Associative. Its record lists a doubt.", "ωB97M-V": 46.3, "PBE0-D3(BJ)": 48.4, "r²SCAN-D4": 45.1, "LC-ωPBE-D3(BJ)": 57.0, "CCSD(T)": 52.7, "ωB97M-V in C-PCM": 51.7}], "agreement": {"margin": 4.0, "all methods": {"on_each_member's_sign": {"agree": 2, "disagree": 0}, "on_each_pair's_order": {"agree": 0, "disagree": 1}}, "PBE0-D3(BJ) against ωB97M-V": {"on_each_member's_sign": {"agree": 2, "disagree": 0}, "on_each_pair's_order": {"agree": 0, "disagree": 1}, "mean_difference": 8.5, "mean_absolute_difference_as_percent_of_the_mean_size": 19.9, "mean_absolute_difference_in_changes_between_members_as_percent_of_their_mean_size": 182.9}, "r²SCAN-D4 against ωB97M-V": {"on_each_member's_sign": {"agree": 2, "disagree": 0}, "on_each_pair's_order": {"agree": 0, "disagree": 1}, "mean_difference": 7.1, "mean_absolute_difference_as_percent_of_the_mean_size": 19.4, "mean_absolute_difference_in_changes_between_members_as_percent_of_their_mean_size": 237.1}, "LC-ωPBE-D3(BJ) against ωB97M-V": {"on_each_member's_sign": {"agree": 2, "disagree": 0}, "on_each_pair's_order": {"agree": 0, "disagree": 0, "too_close_to_tell": 1}, "mean_difference": 14.1, "mean_absolute_difference_as_percent_of_the_mean_size": 32.8, "mean_absolute_difference_in_changes_between_members_as_percent_of_their_mean_size": 95.7}, "CCSD(T) against ωB97M-V": {"on_each_member's_sign": {"agree": 2, "disagree": 0}, "on_each_pair's_order": {"agree": 1, "disagree": 0}, "mean_difference": 7.15, "mean_absolute_difference_as_percent_of_the_mean_size": 16.7, "mean_absolute_difference_in_changes_between_members_as_percent_of_their_mean_size": 21.4}, "ωB97M-V in C-PCM against ωB97M-V": {"on_each_member's_sign": {"agree": 2, "disagree": 0}, "on_each_pair's_order": {"agree": 1, "disagree": 0}, "mean_difference": 4.3, "mean_absolute_difference_as_percent_of_the_mean_size": 10.0, "mean_absolute_difference_in_changes_between_members_as_percent_of_their_mean_size": 31.4}}}, {"quantity": "the path's highest free energy above the separate reactants at 25 °C, in kJ/mol", "methods_and_checks": ["Each cluster is a free molecule, whose name gives the bond that breaks after a dash, or as atoms 1 and 2 of its SMILES, and one step's rate isn't a film's etch rate. The functionals' values are def2-TZVPD single points by PySCF 2.15.1, in SMD water unless another continuum is named, on B3LYP-D4's structures, which a learned potential proposed, and with B3LYP-D4's vibrations. Any CCSD(T) is Psi4 1.11's DLPNO, with MP2's correction to the basis limit and ωB97M-V's solvation. The separate reactants are the cluster alone, and the etchant with its waters, each at 1 mol/L but for water, which is pure. Every method's barrier is along the path whose top is the lowest found by ωB97M-V, though it may start from a minimum beside that path, and every method's highest free energy is on that same path, which needn't be the lowest by the other methods. These calculations missed their check against measurements. ωB97M-V's barriers are 13 kJ/mol (17%) off on average for molecules in water, and order 49 of 53 clearly different pairs rightly, but its differences are about as far off as the measured ones are large. Against films' etch rates it's 27 kJ/mol (30%) off for Si, Ge and their compounds, and 44 (54%) too low for metals' oxides. It orders only 24 of 35 clear pairs of films rightly, and wrongly makes nitride faster than silica in dilute HF, and Ge slower than Si in H₂O₂."], "members": [{"member": "Si(OH)₃–SiH₃", "ωB97M-V": 16.6, "PBE0-D3(BJ)": 26.1, "r²SCAN-D4": 25.5, "LC-ωPBE-D3(BJ)": 36.1, "CCSD(T)": 25.2, "ωB97M-V in C-PCM": 12.1}, {"member": "SiF₃–SiH₃", "ωB97M-V": 46.3, "PBE0-D3(BJ)": 48.4, "r²SCAN-D4": 45.1, "LC-ωPBE-D3(BJ)": 49.0, "CCSD(T)": 51.4, "ωB97M-V in C-PCM": 51.7}], "agreement": {"margin": 4.0, "all methods": {"on_each_member's_sign": {"agree": 2, "disagree": 0}, "on_each_pair's_order": {"agree": 1, "disagree": 0}}, "PBE0-D3(BJ) against ωB97M-V": {"on_each_member's_sign": {"agree": 2, "disagree": 0}, "on_each_pair's_order": {"agree": 1, "disagree": 0}, "mean_difference": 5.8, "mean_absolute_difference_as_percent_of_the_mean_size": 18.4, "mean_absolute_difference_in_changes_between_members_as_percent_of_their_mean_size": 24.9}, "r²SCAN-D4 against ωB97M-V": {"on_each_member's_sign": {"agree": 2, "disagree": 0}, "on_each_pair's_order": {"agree": 1, "disagree": 0}, "mean_difference": 3.85, "mean_absolute_difference_as_percent_of_the_mean_size": 16.1, "mean_absolute_difference_in_changes_between_members_as_percent_of_their_mean_size": 34.0}, "LC-ωPBE-D3(BJ) against ωB97M-V": {"on_each_member's_sign": {"agree": 2, "disagree": 0}, "on_each_pair's_order": {"agree": 1, "disagree": 0}, "mean_difference": 11.1, "mean_absolute_difference_as_percent_of_the_mean_size": 35.3, "mean_absolute_difference_in_changes_between_members_as_percent_of_their_mean_size": 56.6}, "CCSD(T) against ωB97M-V": {"on_each_member's_sign": {"agree": 2, "disagree": 0}, "on_each_pair's_order": {"agree": 1, "disagree": 0}, "mean_difference": 6.85, "mean_absolute_difference_as_percent_of_the_mean_size": 21.8, "mean_absolute_difference_in_changes_between_members_as_percent_of_their_mean_size": 11.8}, "ωB97M-V in C-PCM against ωB97M-V": {"on_each_member's_sign": {"agree": 2, "disagree": 0}, "on_each_pair's_order": {"agree": 1, "disagree": 0}, "mean_difference": 0.45, "mean_absolute_difference_as_percent_of_the_mean_size": 15.7, "mean_absolute_difference_in_changes_between_members_as_percent_of_their_mean_size": 33.3}}}]}